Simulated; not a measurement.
{"material": "I4/m Nb₅Se₄(100) on Imma Ca₃GeO(121)", "family": "metals on semiconductors and insulators", "design": {"substrate": "Ca3GeO", "film": "Nb5Se4", "fit": 1}, "method": "One abrupt interface between two stoichiometric slabs in vacuum, at 0 K, with the film strained to the substrate. Indices are on the axes of each space group's standard setting. Each crystal was relaxed beforehand in r²SCAN+rVV10 in VASP. The learned potential PET-MAD ranked its faces and endings, and with D3 chose the arrangement, and but for magnetic metals and some other magnets set the film's thinning and inner displacements and each slab's far face, which DFT holds as they are. r²SCAN+rVV10 in our DFT code (PAW, 480 eV, dipole correction) relaxed up to 6 Å on each side of the interface, and the same atoms of each slab alone, for up to three pairs of endings. The values are those of the pair with the highest work of separation less the cost of its two cuts, which is the potential's less what the bare slabs gain in DFT. Band edges are those of the unstrained bulk crystals in HSE06, plus any spin–orbit shift from r²SCAN in VASP, lined up by the atoms' potentials in each slab's middle, and followed to the interface along any field there.", "check_against_measurements": {"summary": "The barriers were compared with published measurements on 249 pairs, whatever face was measured and with a pair's two barriers related by its measured gap, and were 0.45 eV off for electrons and 0.53 for holes (root mean square), with the largest misses on wide gaps. Their differences between two substrates under one metal beat predicting none, though for electrons only narrowly without the gaps of over 5 eV, but those between two metals on one substrate didn't: they were 0.44 eV off against 0.38, though 70% of those measured at 0.2 eV or more had the right sign. The works were compared with those of 62 pairs, mostly from liquid drops on ceramics or glass and then raised by 28% (the median by which the solid metals' calculated surface energies exceed their liquids' measured surface tensions), and were 0.76 J/m² too high on average, most of all on nitrides, SiC and diamond, and their differences were worse than predicting none (1.04 against 0.54 J/m²). The dipole is unchecked. Where two metals' barriers were calculated to differ by 0.65 eV or more, the measured difference was typically a third of that, so a ranking of metals is the calculation's, and may not hold in real contacts. The 25 electron barriers that were calculated at 0.6 eV or less, with 1.5 eV or more for holes, were 0.5 eV too low on average. About a fifth of the library was added after this comparison: most of its magnets, ordered alloys and semimetals, every crystal of over 24 atoms, and those with Pr, Nd or a noble gas. Eleven electron barriers with those metals, seven of them Cr's, were then 0.77 eV off, or 0.43 without Cr on BN, which was 2.2 eV too low. Three more were stopped unfinished.", "properties": {"electron barrier": {"bar": "missed, with an error in a change of substrate of 0.63 eV, against a bar of 0.40 and 1.31 for predicting no change", "least_change_taken_as_resolved": "0.65 eV"}, "hole barrier": {"bar": "missed, with an error in a change of substrate of 0.80 eV, against a bar of 0.40 and 1.71 for predicting no change", "least_change_taken_as_resolved": "0.8 eV"}}, "failed": {"a barrier's change between two metals on one substrate": "an error of 0.44 eV, against a bar of 0.40 and 0.38 for predicting no change", "work of separation": "an error in a change of 1.04 J/m², against a bar of 0.45 and 0.54 for predicting no change"}}, "known_limit": "Against measurements of liquid metals on crystals with a gap, this method's works of separation did worse than predicting no change. They are those of ideal, clean faces, and can be many times the measured ones, above all on diamond, SiC and nitrides. Our DFT code often warns that a k-mesh, which is shifted off Γ, lacks the crystal's symmetry. For 107 bulk crystals with that warning, the HSE06 gaps were within 0.1 eV of VASP's. Its effect on the slabs is untested.", "warnings": ["Nothing tests how far the two crystals would react in time, or whether this interface could be grown. Other faces, endings or oxygen contents can give very different values."], "caution": "Some of these results are doubtful; see the notes after them.", "substrate": {"formula": "Ca3GeO", "space_group": "Imma", "lattice_lengths_A": [6.639, 9.387, 6.67], "face": "(121)", "cells_in_the_ending": 1, "outer_planes_before_relaxing": "Ca₂, Ca₂Ge₂O₂ at 1.5 Å (the cut goes through a plane of Ca₄, and leaves it partly filled, with Ca₂)", "on_the_relaxed_bare_face": "each element's outermost atom lies at a depth of 0.0 Å for Ca, 1.2 Å for O and 1.4 Å for Ge", "hse06_gap_eV": 0.61, "r2scan_rvv10_gap_without_spin_orbit_coupling_eV": 0.4, "spin_orbit_coupling_included": true, "bare_ionisation_energy_eV": 1.89, "bare_electron_affinity_eV": 1.28}, "film": {"formula": "Nb5Se4", "space_group": "I4/m", "lattice_lengths_A": [9.904, 9.904, 3.444], "face": "(100)", "cells_in_the_ending": 1, "outer_planes_before_relaxing": "Se, Nb at 0.9 Å, Nb at 1.5 Å, Se at 2.2 Å", "on_the_relaxed_bare_face": "each element's outermost atom lies at a depth of 0.0 Å for Se and 1.4 Å for Nb", "note": "The lattice lengths are the unstrained crystal's, and the bare levels the strained film's.", "bare_work_function_eV": 4.1}, "fit": "2 cells of Nb₅Se₄(100) on 1 of Ca₃GeO(121), with [001] along [1-11], in 62.5 Å² and 124 atoms; the film is strained by −3.5% and −5.0% in the plane and +4.5% along its normal", "values": {"electron_barrier_eV": 0.96, "hole_barrier_eV": -0.35, "work_of_separation_J_per_m2": 0.54, "shortest_distance_across_A": 3.01, "interface_dipole_eV": 1.85}, "standard_errors": {"electron_barrier_eV": 0.35, "hole_barrier_eV": 0.35, "interface_dipole_eV": 0.35}, "definitions": {"electron_barrier_eV": "The substrate's conduction edge less the Fermi level.", "hole_barrier_eV": "The Fermi level less the substrate's valence edge.", "work_of_separation_J_per_m2": "The energy to part the interface into two relaxed slabs, with the film still strained.", "shortest_distance_across_A": "The shortest distance between an atom of the substrate and one of the film.", "interface_dipole_eV": "How far joining raises the film's levels against the substrate's, from where a common vacuum level puts them.", "standard_errors": "Rough allowances for tied endings, a field in a slab, charge in r²SCAN's bands or a semimetal's gap on the k-mesh. They aren't statistical, and leave out the method's own error."}, "search": ["the learned potential PET-MAD, with D3's dispersion, relaxed 32 placings of 2 pairs of endings, and has a work of separation of 0.69 J/m² for this one", "Ca₃GeO ends, before relaxing and in one cell of its face, in Ca₂, Ca₂Ge₂O₂ at 1.5 Å (the cut goes through a plane of Ca₄, and leaves it partly filled, with Ca₂)", "Nb₅Se₄ ends, before relaxing and in one cell of its face, in Se, Nb at 0.9 Å, Nb at 1.5 Å, Se at 2.2 Å"], "other_endings": ["in the same DFT with Ca₃GeO ending in Ca₂, Ca₂Ge₂O₂ at 1.8 Å (the cut goes through a plane of Ca₄, and leaves it partly filled, with Ca₂), which ranks 0.07 J/m² behind: electron barrier 0.93 eV, hole barrier −0.32 eV, dipole +1.81 eV and work of separation 0.55 J/m², with a bare ionisation energy of 1.96 eV for Ca₃GeO and Se–Ca nearest across (its joined cell's furthest atom, of Ca, moved 2.96 Å; less sure, for charge in r²SCAN's own bands, a negative barrier, a rearranged joined cell and a rearranged bare slab)"], "bonding": "shortest distance across 3.01 Å (Se–Ca, the film's atom first); contacts within 1.17 times their covalent radii and 0.7 Å of both atoms' shortest: Se–Ca 6.4 per nm² at 3.01–3.32 Å, Nb–Ca 1.6 per nm² at 3.58 Å", "structure": {"cell_A": [[6.646, 0.0, 0.0], [-0.031, 9.411, 0.0], [0.0, 0.0, 56.0]], "symbols": "Ca Ca Ca Ge O O Ge Ca Ca Ca Ca Ca Ca Ge O O Ge Ca Ca Ca Ca Ca Ca Ge O O Ge Ca Ca Ca Ca Ca Ca Ge O O Ge Ca Ca Ca Ca Ca Ca Ge O O Ge Ca Ca Ca Ca Ca Ca Ge O O Ge Ca Ca Ca Ca Ca Ca Ge O O Ge Ca Ca Ca Se Nb Nb Se Nb Se Nb Nb Se Se Nb Nb Se Nb Se Nb Nb Se Se Nb Nb Se Nb Se Nb Nb Se Se Nb Nb Se Nb Se Nb Nb Se Se Nb Nb Se Nb Se Nb Nb Se Se Nb Nb Se Nb Se Nb Nb Se", "substrate_atoms": 70, "positions_from_the_learned_potential_A": [[4.38, 9.37, 7.38], [2.3, 4.64, 7.38], [6.58, 6.98, 8.52], [3.36, 6.98, 8.75], [0.32, 4.64, 8.57], [6.35, 9.33, 8.56], [3.34, 2.27, 8.73], [0.11, 2.27, 8.6], [4.92, 4.6, 10.0], [1.77, 9.24, 10.0], [1.56, 4.78, 10.49], [5.13, 9.37, 10.49], [3.22, 2.29, 11.81], [0.04, 2.29, 11.91], [3.3, 9.36, 11.93], [3.38, 4.64, 11.93], [0.02, 7.01, 11.91], [3.47, 7.0, 12.0], [1.52, 9.36, 13.42], [5.15, 4.45, 13.42], [4.88, 0.15, 13.7], [1.83, 4.66, 13.71], [6.51, 7.01, 15.08], [3.34, 7.01, 15.22], [0.02, 4.66, 15.22], [0.0, 9.37, 15.22], [3.35, 2.32, 15.23], [0.17, 2.31, 15.37], [4.85, 4.67, 16.74], [1.8, 9.17, 16.74], [1.53, 4.87, 17.03], [5.13, 9.37, 17.03], [3.2, 2.32, 18.4], [0.02, 2.31, 18.54], [3.32, 9.38, 18.55], [3.33, 4.67, 18.55], [-0.0, 7.03, 18.55], [3.47, 7.03, 18.69], [1.51, 9.38, 20.06], [5.13, 4.48, 20.07], [4.86, 0.17, 20.35], [1.81, 4.68, 20.35], [6.5, 7.04, 21.72], [3.32, 7.03, 21.86], [0.0, 4.68, 21.87], [-0.01, 9.39, 21.87], [3.33, 2.34, 21.87], [0.15, 2.33, 22.01], [4.84, 4.69, 23.39], [1.79, 9.19, 23.39], [1.52, 4.89, 23.67], [5.11, 9.4, 23.68], [3.22, 2.34, 25.05], [0.0, 2.36, 25.1], [3.33, 9.39, 25.13], [3.29, 4.71, 25.12], [-0.01, 7.07, 25.17], [3.42, 7.05, 25.36], [1.57, 0.08, 26.68], [5.08, 4.51, 26.68], [4.96, 0.12, 27.11], [1.69, 4.67, 27.11], [6.6, 7.07, 28.59], [3.31, 7.07, 28.41], [6.35, 4.67, 28.56], [0.29, 0.02, 28.56], [3.29, 2.36, 28.11], [0.02, 2.35, 28.97], [4.31, 4.63, 29.77], [2.38, 0.1, 29.79], [1.53, 3.98, 48.62], [3.19, 2.35, 47.24], [3.19, 4.84, 46.69], [4.86, 0.58, 45.99], [4.85, 3.18, 45.18], [1.53, 5.91, 44.84], [3.2, 1.26, 44.01], [3.19, 4.48, 43.31], [3.18, 8.35, 43.01], [4.85, 2.64, 42.43], [4.84, 6.58, 42.13], [4.87, 0.3, 41.43], [3.18, 5.04, 40.72], [3.18, 7.82, 40.14], [3.21, 1.19, 39.56], [4.84, 5.93, 38.86], [4.84, 9.06, 38.15], [1.53, 3.59, 37.86], [3.18, 7.29, 37.27], [3.2, 1.76, 36.98], [3.19, 4.97, 36.28], [4.86, 0.32, 35.47], [4.85, 3.05, 35.1], [1.53, 5.67, 34.3], [3.21, 1.38, 33.59], [3.18, 3.89, 33.07], [4.87, 2.23, 31.65], [4.85, 3.98, 48.62], [6.52, 2.35, 47.24], [6.51, 4.84, 46.69], [1.53, 0.58, 45.99], [1.53, 3.18, 45.18], [4.85, 5.91, 44.84], [6.52, 1.26, 44.01], [6.51, 4.48, 43.31], [6.5, 8.35, 43.01], [1.53, 2.64, 42.43], [1.52, 6.58, 42.13], [1.54, 0.3, 41.43], [6.5, 5.04, 40.72], [6.5, 7.82, 40.14], [6.53, 1.19, 39.56], [1.52, 5.93, 38.86], [1.51, 9.06, 38.15], [4.86, 3.59, 37.86], [6.5, 7.29, 37.27], [6.52, 1.76, 36.97], [6.51, 4.97, 36.28], [1.54, 0.32, 35.46], [1.54, 3.05, 35.1], [4.85, 5.67, 34.29], [6.51, 1.38, 33.6], [6.52, 3.88, 33.05], [1.53, 2.28, 31.66]], "relaxed_positions_A": [[4.38, 9.37, 7.38], [2.3, 4.64, 7.38], [6.58, 6.98, 8.52], [3.36, 6.98, 8.75], [0.32, 4.64, 8.57], [6.35, 9.33, 8.56], [3.34, 2.27, 8.73], [0.11, 2.27, 8.6], [4.92, 4.6, 10.0], [1.77, 9.24, 10.0], [1.56, 4.78, 10.49], [5.13, 9.37, 10.49], [3.22, 2.29, 11.81], [0.04, 2.29, 11.91], [3.3, 9.36, 11.93], [3.38, 4.64, 11.93], [0.02, 7.01, 11.91], [3.47, 7.0, 12.0], [1.52, 9.36, 13.42], [5.15, 4.45, 13.42], [4.88, 0.15, 13.7], [1.83, 4.66, 13.71], [6.51, 7.01, 15.08], [3.34, 7.01, 15.22], [0.02, 4.66, 15.22], [0.0, 9.37, 15.22], [3.35, 2.32, 15.23], [0.17, 2.31, 15.37], [4.85, 4.67, 16.74], [1.8, 9.17, 16.74], [1.53, 4.87, 17.03], [5.13, 9.37, 17.03], [3.2, 2.32, 18.4], [0.02, 2.31, 18.54], [3.32, 9.38, 18.55], [3.33, 4.67, 18.55], [-0.0, 7.03, 18.55], [3.47, 7.03, 18.69], [1.51, 9.38, 20.06], [5.13, 4.48, 20.07], [4.86, 0.17, 20.35], [1.81, 4.68, 20.35], [6.5, 7.04, 21.72], [3.32, 7.03, 21.86], [0.0, 4.68, 21.87], [-0.01, 9.39, 21.87], [3.33, 2.34, 21.87], [0.15, 2.33, 22.01], [4.84, 4.69, 23.39], [1.79, 9.19, 23.39], [1.52, 4.89, 23.67], [5.11, 9.4, 23.68], [3.23, 2.34, 25.06], [0.01, 2.35, 25.11], [3.33, 9.38, 25.14], [3.29, 4.71, 25.14], [-0.01, 7.06, 25.2], [3.42, 7.04, 25.32], [1.58, 0.05, 26.69], [5.09, 4.54, 26.67], [4.98, 0.09, 27.09], [1.68, 4.67, 27.09], [6.61, 7.06, 28.6], [3.32, 7.05, 28.37], [6.35, 4.67, 28.56], [0.31, 0.01, 28.56], [3.29, 2.35, 28.12], [0.05, 2.33, 28.9], [4.34, 4.62, 29.76], [2.36, 0.05, 29.81], [1.51, 4.0, 48.6], [3.17, 2.37, 47.22], [3.17, 4.86, 46.67], [4.84, 0.6, 45.97], [4.83, 3.2, 45.15], [1.51, 5.93, 44.82], [3.18, 1.28, 43.99], [3.17, 4.5, 43.29], [3.15, 8.37, 42.99], [4.83, 2.66, 42.41], [4.82, 6.6, 42.11], [4.84, 0.32, 41.41], [3.16, 5.06, 40.7], [3.16, 7.84, 40.12], [3.18, 1.21, 39.54], [4.82, 5.95, 38.84], [4.81, 9.08, 38.13], [1.51, 3.64, 37.81], [3.16, 7.28, 37.24], [3.18, 1.79, 36.95], [3.17, 4.98, 36.22], [4.83, 0.3, 35.46], [4.83, 3.06, 35.05], [1.5, 5.74, 34.23], [3.19, 1.4, 33.62], [3.14, 3.94, 33.07], [4.84, 2.26, 31.65], [4.83, 4.0, 48.6], [6.5, 2.37, 47.22], [6.49, 4.86, 46.67], [1.51, 0.6, 45.97], [1.51, 3.2, 45.15], [4.83, 5.93, 44.82], [6.5, 1.28, 43.99], [6.49, 4.5, 43.29], [6.48, 8.37, 42.99], [1.51, 2.66, 42.41], [1.5, 6.6, 42.11], [1.52, 0.32, 41.41], [6.48, 5.06, 40.7], [6.48, 7.84, 40.12], [6.51, 1.21, 39.54], [1.5, 5.95, 38.84], [1.49, 9.08, 38.13], [4.83, 3.63, 37.81], [6.48, 7.27, 37.24], [6.5, 1.78, 36.94], [6.49, 4.98, 36.21], [1.52, 0.3, 35.44], [1.51, 3.06, 35.06], [4.83, 5.72, 34.2], [6.47, 1.41, 33.64], [6.51, 3.93, 33.07], [1.5, 2.26, 31.68]], "largest_force_eV_per_A": 0.035}, "notes_on_the_results": {"warnings": ["Ca₃GeO's bare levels, and so the dipole, are those of its partly filled plane, and may be far from a real surface's. So may the line-up, where the crystals hardly bond.", "The Fermi level has reached r²SCAN's own valence band, whose carriers hold it back, so the barriers are less sure. The edges are read just behind the relaxed atoms.", "A negative barrier's size isn't reliable, since the edges were corrected after the charge had settled, and the k-mesh misses the band's extremum. It means that there is little or no barrier, and that the other is about the gap."]}, "run_times": ["structure search with the learned potential PET-MAD and D3 (124 atoms): 190 s on 16 vCPUs (AMD EPYC).", "r²SCAN+rVV10 potentials and edges of a bulk crystal in our DFT code (10 atoms): 11 s on 16 vCPUs (AMD EPYC).", "HSE06 band edges of a bulk crystal in our DFT code (10 atoms): 8 s on 16 vCPUs (AMD EPYC).", "r²SCAN+rVV10 relaxation of a slab in our DFT code, 3 runs (54 to 124 atoms): 111 to 2,134 s each on 16 vCPUs (Intel Xeon).", "r²SCAN+rVV10 single point of a slab in our DFT code, 2 runs (124 atoms): 288 to 700 s each on 60 vCPUs (AMD EPYC, Intel Xeon).", "r²SCAN+rVV10 relaxation of a slab in our DFT code, 2 runs (70 atoms): 221 to 586 s each on 16 vCPUs (AMD EPYC, Intel Xeon).", "r²SCAN+rVV10 single point of a slab in our DFT code, 2 runs (70 atoms): 385 to 645 s each on 16 vCPUs (AMD EPYC, Intel Xeon).", "r²SCAN+rVV10 single point of a slab in our DFT code (54 atoms): 107 s on 16 vCPUs (Intel Xeon)."]}